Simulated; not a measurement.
{"series": "Wet etching by peracetic acid with HF, as an oxidant, with 3 further water molecules: Si–GeH₃, with H or OH on the centre", "what_changes": "the number of OH groups on the centre", "about": "These values are gathered from the members' own records, and the series may have further members that aren't given here. A pair of members is compared in the methods that have both. The methods disagree on it if two put it in opposite orders, each by more than any stated margin, and it's otherwise too close to tell if one is within that margin. Signs are counted likewise. A percentage is null where the mean size is within the margin. Agreement between methods doesn't show that they're right.", "quantities": [{"quantity": "the free-energy barrier at 25 °C, in kJ/mol, as the largest rise from the separate reactants, their complex or an intermediate", "methods_and_checks": ["Each cluster is a free molecule, whose name gives the bond that breaks after a dash, or as atoms 1 and 2 of its SMILES, and one step's rate isn't a film's etch rate. The functionals' values are def2-TZVPD single points by PySCF 2.15.1, in SMD water unless another continuum is named, on B3LYP-D4's structures, which a learned potential proposed, and with B3LYP-D4's vibrations. Any CCSD(T) is Psi4 1.11's DLPNO, with MP2's correction to the basis limit and ωB97M-V's solvation. The separate reactants are the cluster alone, and the etchant with its waters, each at 1 mol/L but for water, which is pure. Every method's barrier is along the path whose top is the lowest found by ωB97M-V, though it may start from a minimum beside that path, and every method's highest free energy is on that same path, which needn't be the lowest by the other methods. These calculations missed their check against measurements. ωB97M-V's barriers are 13 kJ/mol (17%) off on average for molecules in water, and order 49 of 53 clearly different pairs rightly, but its differences are about as far off as the measured ones are large. Against films' etch rates it's 27 kJ/mol (30%) off for Si, Ge and their compounds, and 44 (54%) too low for metals' oxides. It orders only 24 of 35 clear pairs of films rightly, and wrongly makes nitride faster than silica in dilute HF, and Ge slower than Si in H₂O₂.", "In our oxidations by peroxides, ωB97M-V is on average 14 kJ/mol (about 12% of the barrier) above CCSD(T) at 100 highest saddles whose O–O is over 1.7 Å, by up to 49, but on average level with it at 292 shorter ones. So a barrier with a long O–O is probably too high, and its choice between two mechanisms with unlike O–O lengths is unreliable.", "The products' complex is the lowest oxidised form that was found, which may lie further steps beyond the last saddle.", "The etchant's parts start together, and the cost of bringing them together from a dilute bath is left out."], "members": [{"member": "SiH₃–GeH₃", "note": "Oxidation in one step. Its zero leaves out the coming together of C₂H₄O₃ and HF from a dilute bath, whose free energy is +7 kJ/mol by ωB97M-V at 1 mol/L, from three waters round each.", "ωB97M-V": 118.4, "PBE0-D3(BJ)": 103.6, "r²SCAN-D4": 77.1, "LC-ωPBE-D3(BJ)": 136.7, "ωB97M-V in C-PCM": 124.6}, {"member": "SiH₂(OH)–GeH₃", "note": "Oxidation in several steps. Its zero leaves out the coming together of C₂H₄O₃ and HF from a dilute bath, whose free energy is +7 kJ/mol by ωB97M-V at 1 mol/L, from three waters round each.", "ωB97M-V": 81.3, "PBE0-D3(BJ)": 80.0, "LC-ωPBE-D3(BJ)": 97.5, "ωB97M-V in C-PCM": 92.5}, {"member": "Si(OH)₃–GeH₃", "note": "Oxidation in several steps. Its zero leaves out the coming together of C₂H₄O₃ and HF from a dilute bath, whose free energy is +7 kJ/mol by ωB97M-V at 1 mol/L, from three waters round each.", "ωB97M-V": 85.5, "PBE0-D3(BJ)": 73.5, "r²SCAN-D4": 60.4, "LC-ωPBE-D3(BJ)": 100.8, "ωB97M-V in C-PCM": 89.2}]}, {"quantity": "the path's highest free energy above the separate reactants at 25 °C, in kJ/mol", "methods_and_checks": ["Each cluster is a free molecule, whose name gives the bond that breaks after a dash, or as atoms 1 and 2 of its SMILES, and one step's rate isn't a film's etch rate. The functionals' values are def2-TZVPD single points by PySCF 2.15.1, in SMD water unless another continuum is named, on B3LYP-D4's structures, which a learned potential proposed, and with B3LYP-D4's vibrations. Any CCSD(T) is Psi4 1.11's DLPNO, with MP2's correction to the basis limit and ωB97M-V's solvation. The separate reactants are the cluster alone, and the etchant with its waters, each at 1 mol/L but for water, which is pure. Every method's barrier is along the path whose top is the lowest found by ωB97M-V, though it may start from a minimum beside that path, and every method's highest free energy is on that same path, which needn't be the lowest by the other methods. These calculations missed their check against measurements. ωB97M-V's barriers are 13 kJ/mol (17%) off on average for molecules in water, and order 49 of 53 clearly different pairs rightly, but its differences are about as far off as the measured ones are large. Against films' etch rates it's 27 kJ/mol (30%) off for Si, Ge and their compounds, and 44 (54%) too low for metals' oxides. It orders only 24 of 35 clear pairs of films rightly, and wrongly makes nitride faster than silica in dilute HF, and Ge slower than Si in H₂O₂.", "In our oxidations by peroxides, ωB97M-V is on average 14 kJ/mol (about 12% of the barrier) above CCSD(T) at 100 highest saddles whose O–O is over 1.7 Å, by up to 49, but on average level with it at 292 shorter ones. So a barrier with a long O–O is probably too high, and its choice between two mechanisms with unlike O–O lengths is unreliable.", "The products' complex is the lowest oxidised form that was found, which may lie further steps beyond the last saddle.", "The etchant's parts start together, and the cost of bringing them together from a dilute bath is left out."], "members": [{"member": "SiH₃–GeH₃", "ωB97M-V": 118.4, "PBE0-D3(BJ)": 103.6, "r²SCAN-D4": 77.1, "LC-ωPBE-D3(BJ)": 136.7, "ωB97M-V in C-PCM": 124.6}, {"member": "SiH₂(OH)–GeH₃", "ωB97M-V": 81.3, "PBE0-D3(BJ)": 80.0, "LC-ωPBE-D3(BJ)": 97.5, "ωB97M-V in C-PCM": 92.5}, {"member": "Si(OH)₃–GeH₃", "ωB97M-V": 85.5, "PBE0-D3(BJ)": 73.5, "r²SCAN-D4": 60.4, "LC-ωPBE-D3(BJ)": 100.8, "ωB97M-V in C-PCM": 89.2}]}]}